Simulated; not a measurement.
{"formula": "Ba2InAsS5", "space_group": "Cmc2_1", "property": "effective masses", "method": {"name": "r²SCAN+rVV10 without spin–orbit coupling or phonons, as the bare bands' conductivity masses, averaged over each edge's carriers at 300 K", "program": "The DFT code and BoltzTraP2 26.3.1", "known_error": "In our tests against HSE06 with spin–orbit coupling, r²SCAN's mean masses were 8% off for the electrons of 12 semiconductors and 13% off for the holes of nine, which were mostly too light."}, "notes": ["A carrier's mass is the harmonic mean over directions.", "The distance to the next band is the least at one k-point, among the states within 0.1 eV of the edge.", "Coordinates of k are in the reciprocal axes of the conventional cell.", "The remaining notes are on the crystal's structure and ground state.", "The gap in r²SCAN+rVV10 is typically 20 to 30% too narrow, by our tests."], "structure": {"cell": {"a": 4.073, "b": 18.028, "c": 12.615}, "sites": [["Ba", "4a", 0, 0.114, 0], ["Ba", "4a", 0, 0.1327, 0.3904], ["As", "4a", 0, 0.2243, 0.6716], ["In", "4a", 0, 0.4357, 0.2366], ["S", "4a", 0, 0.0431, 0.6294], ["S", "4a", 0, 0.2836, 0.0458], ["S", "4a", 0, 0.3082, 0.3194], ["S", "4a", 0, 0.3475, 0.6921], ["S", "4a", 0, 0.4974, 0.905]], "relaxed_in": "r²SCAN+rVV10", "starting_structure": "a guess, made by putting other elements into a known structure and scaling its cell"}, "values": {"electron_mass_mₑ": 0.84, "electron_masses_by_direction_mₑ": {"along a": 0.31, "along b": 5.0, "along c": 5.0}, "electron_density_of_states_mass_mₑ": 1.8, "effective_density_of_conduction_states_at_300_K_per_cm3": 6.1e+19, "conduction_bottom_at": "zone-boundary point k = (0, 1, 0)", "distance_to_the_next_conduction_band_eV": 0.0, "hole_mass_mₑ": 0.98, "hole_masses_by_direction_mₑ": {"along a": 0.52, "along c": 0.89, "along b": 35}, "hole_density_of_states_mass_mₑ": 2.6, "effective_density_of_valence_states_at_300_K_per_cm3": 1e+20, "valence_top_at": "near k = (0.29, 0.95, 0)", "distance_to_the_next_valence_band_eV": 0.3}, "ground_state": {"method": "r²SCAN+rVV10", "program": "dft", "energy_above_hull_meV_per_atom": 50, "magnetic_order": "none"}, "run_times": {"this_property": ["r²SCAN+rVV10 single point with band energies, 6 runs (18 atoms, 20 k-points): from 12 s (bands at 28 k-points) to 86 s (bands at 320 k-points) on 16 vCPUs (AMD EPYC), summing to 5.0 min.", "r²SCAN+rVV10 single point with band energies (18 atoms, 20 k-points, bands at 1 k-point): 19 s on 4 vCPUs (AMD EPYC).", "BoltzTraP2, band interpolation and Boltzmann transport (18 atoms, 4 bands, 472 irreducible k-points): 9 s on 4 vCPUs (Intel Xeon).", "Together these used 82 vCPU-minutes."]}}